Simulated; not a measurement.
{"material": "I-42d SiO₂(101) on Fm-3m CaF₂(111)", "family": "junctions of semiconductors and insulators", "design": {"substrate": "CaF2", "film": "SiO2 I-42d", "fit": 1}, "method": "One abrupt interface between two stoichiometric slabs in vacuum, at 0 K, with the film strained to the substrate. Indices are on the axes of each space group's standard setting. Each crystal was relaxed beforehand in r²SCAN+rVV10 in VASP. The learned potential PET-MAD ranked its faces and endings, and with D3 chose the arrangement, and but for magnetic metals and some other magnets set the film's thinning and inner displacements and each slab's far face, which DFT holds as they are. r²SCAN+rVV10 in our DFT code (PAW, 480 eV, dipole correction) relaxed up to 6 Å on each side of the interface, and the same atoms of each slab alone, for up to three pairs of endings. The values are those of the pair with the highest work of separation less the cost of its two cuts, which is the potential's less what the bare slabs gain in DFT. That pair's bare film is then compared, by its shape, with a table, made once beforehand, of the substrates that this library's calculations relaxed for the same cut of its face. Here the most like of them lies clearly above the lowest in a cell that tiles this one, of those with no more paired anions. So the film is also started from that lowest slab, strained to fit, and relaxed and run in the same way as the search's. It ends 1.22 J/m² lower, so the work of separation, the film's bare levels and the dipole are that film's. The field that carries the film's band edges to the interface in the joined cell is still fitted with the search's own film. Band edges are those of the unstrained bulk crystals in HSE06, plus any spin–orbit shift, lined up by the atoms' potentials in each slab's middle, and followed to the interface along any field there.", "check_against_measurements": {"summary": "The valence offsets were compared with published measurements on 103 pairs, whatever face was measured, and the conduction offsets on 40, many of them derived from measured gaps. They were 0.91 and 0.93 eV off (root mean square). Half of the valence offsets were within 0.38 eV, but 19 missed by over 1 eV, and the worst by 3.9 eV. Sorted afterwards, those with a face that is said to be made neutral by a partly filled plane, or with a warning of a field, did no better than predicting no change, and those with a gap of over 6 eV were about 1.2 eV off. The work and the dipole are unchecked. About a fifth of the library was added after this comparison: most of its magnets, ordered alloys and semimetals, every crystal of over 24 atoms, and those with Pr, Nd or a noble gas.", "properties": {"valence offset": {"bar": "missed, with a mean error in a change of 0.92 eV, against a bar of 0.35 and 1.76 for predicting no change", "least_change_taken_as_resolved": "0.95 eV"}, "conduction offset": {"bar": "missed, with a mean error in a change of 0.70 eV, against a bar of 0.35 and 1.42 for predicting no change", "least_change_taken_as_resolved": "0.95 eV"}}}, "known_limit": "Our DFT code often warns that a k-mesh, which is shifted off Γ, lacks the crystal's symmetry. For 107 bulk crystals with that warning, the HSE06 gaps were within 0.1 eV of VASP's. Its effect on the slabs is untested.", "warnings": ["Nothing tests how far the two crystals would react in time, or whether this interface could be grown. Other faces, endings or oxygen contents can give very different values."], "caution": "Some of these results are doubtful; see the notes after them.", "substrate": {"formula": "CaF2", "space_group": "Fm-3m", "lattice_lengths_A": [5.427, 5.427, 5.427], "face": "(111)", "cells_in_the_ending": 1, "outer_planes_before_relaxing": "F, Ca at 0.8 Å, F at 1.6 Å", "on_the_relaxed_bare_face": "each element's outermost atom lies at a depth of 0.0 Å for F and 0.8 Å for Ca", "hse06_gap_eV": 9.49, "r2scan_rvv10_gap_without_spin_orbit_coupling_eV": 7.94, "spin_orbit_coupling_included": false, "bare_ionisation_energy_eV": 9.65, "bare_electron_affinity_eV": 0.16}, "film": {"formula": "SiO2", "space_group": "I-42d", "lattice_lengths_A": [4.886, 4.886, 7.298], "face": "(101)", "cells_in_the_ending": 2, "outer_planes_before_relaxing": "O, Si₂O₂ at 1.6 Å, O₂ at 2.0 Å, Si₂O₂ at 2.5 Å", "on_the_relaxed_bare_face": "each element's outermost atom lies at a depth of 0.0 Å for O and 1.2 Å for Si", "note": "The lattice lengths are the unstrained crystal's, and the bare levels the strained film's.", "hse06_gap_eV": 7.83, "r2scan_rvv10_gap_without_spin_orbit_coupling_eV": 6.53, "spin_orbit_coupling_included": false, "bare_ionisation_energy_eV": 9.93, "bare_electron_affinity_eV": 2.11}, "fit": "4 cells of SiO₂(101) on 7 of CaF₂(111), with [11-1] along [2-31], in 89.3 Å² and 246 atoms; the film is strained by +3.9% and +0.1% in the plane and +0.0% along its normal", "values": {"valence_offset_eV": 0.31, "conduction_offset_eV": -1.35, "work_of_separation_J_per_m2": 0.6, "shortest_distance_across_A": 1.6, "interface_dipole_eV": 0.59, "alignment": "straddling (type I), with the lower conduction edge in SiO₂ and the higher valence edge in SiO₂"}, "standard_errors": {}, "definitions": {"valence_offset_eV": "The film's valence edge less the substrate's.", "conduction_offset_eV": "The film's conduction edge less the substrate's.", "work_of_separation_J_per_m2": "The energy to part the interface into two relaxed slabs, with the film still strained.", "shortest_distance_across_A": "The shortest distance between an atom of the substrate and one of the film.", "interface_dipole_eV": "How far joining raises the film's levels against the substrate's, from where a common vacuum level puts them."}, "search": ["the learned potential PET-MAD, with D3's dispersion, relaxed 64 placings of 2 pairs of endings, and has a work of separation of 1.80 J/m² for this one, against its own bare slabs", "CaF₂ ends, before relaxing and in one cell of its face, in F, Ca at 0.8 Å, F at 1.6 Å", "SiO₂(101) is made neutral by a partly filled outer plane, and ends, before relaxing and in 2 cells of its face, in O, Si₂O₂ at 1.6 Å, O₂ at 2.0 Å, Si₂O₂ at 2.5 Å"], "other_endings": ["with SiO₂ ending in O, O at 0.4 Å, Si₂O at 0.9 Å, O₂ at 2.5 Å, the search's own cells rank 0.32 J/m² behind in the same DFT, and that pair was taken no further"], "bonding": "shortest distance across 1.60 Å (Si–F, the film's atom first); contacts within 1.17 times their covalent radii and 0.7 Å of both atoms' shortest: Si–F 2.2 per nm² at 1.60–1.62 Å, O–Ca 6.7 per nm² at 2.31–2.81 Å, Si–Ca 1.1 per nm² at 3.30 Å", "structure": {"cell_A": [[-1.919, 9.97, 0.0], [-7.675, -6.647, 0.0], [0.0, 0.0, 51.84]], "symbols": "F Ca F F Ca F F Ca F F Ca F F Ca F F Ca F F Ca F F Ca F F Ca F F Ca F F Ca F F Ca F F Ca F F Ca F F Ca F F Ca F F Ca F F Ca F F Ca F F Ca F F Ca F F Ca F F Ca F F Ca F F Ca F F Ca F F Ca F F Ca F F Ca F F Ca F F Ca F F Ca F F Ca F F Ca F F Ca F F Ca F F Ca F F Ca F F Ca F F Ca F F Ca F F Ca F O Si Si O O O O O O Si Si O O Si Si O O O O O O Si Si O O Si Si O O O O O O Si Si O O Si Si O O O O O O Si Si O O Si Si O O O O O O Si Si O O Si Si O O O O O O Si Si O O Si Si O O O O O O Si Si O O Si Si O O O O O O Si Si O O Si Si O O O O O O Si Si O O Si Si O O O O O O Si Si O", "substrate_atoms": 126, "positions_from_the_learned_potential_A": [[-5.75, -3.32, 6.6], [-3.84, -2.22, 7.41], [-5.75, -1.11, 8.2], [-3.84, -2.22, 9.74], [-5.76, -1.11, 10.52], [-5.76, -3.32, 11.31], [-5.76, -1.11, 12.88], [-5.76, -3.32, 13.67], [-3.84, -2.22, 14.45], [-5.76, -3.32, 16.02], [-3.84, -2.22, 16.8], [-5.76, -1.11, 17.58], [-3.84, -2.31, 19.14], [-5.76, -1.05, 19.91], [-5.77, -3.24, 20.77], [-5.59, -0.81, 22.21], [-6.02, -2.88, 23.04], [-4.05, -2.13, 23.97], [-7.67, 0.0, 6.6], [-5.75, 1.11, 7.41], [-7.67, 2.22, 8.2], [-5.76, 1.11, 9.74], [-7.68, 2.21, 10.52], [-7.67, -0.0, 11.31], [-7.67, 2.22, 12.88], [-7.67, -0.0, 13.67], [-5.76, 1.11, 14.45], [-7.67, -0.0, 16.02], [-5.76, 1.11, 16.8], [-7.67, 2.22, 17.58], [-5.83, 1.17, 19.13], [-7.67, 2.24, 19.96], [-7.74, 0.08, 20.75], [-7.57, 2.45, 22.37], [-7.54, 0.11, 23.08], [-5.85, 1.25, 24.02], [-3.83, 0.0, 6.6], [-1.92, 1.11, 7.41], [-3.83, 2.22, 8.2], [-1.92, 1.11, 9.74], [-3.84, 2.21, 10.52], [-3.84, -0.0, 11.31], [-3.84, 2.22, 12.88], [-3.84, -0.0, 13.67], [-1.92, 1.11, 14.45], [-3.84, -0.0, 16.02], [-1.92, 1.11, 16.8], [-3.84, 2.22, 17.58], [-1.83, 1.14, 19.12], [-3.81, 2.18, 19.88], [-3.84, -0.01, 20.32], [-3.77, 1.91, 22.18], [-3.88, 0.12, 23.59], [-1.7, 0.83, 24.03], [-5.75, 3.33, 6.6], [-3.84, 4.43, 7.41], [-5.75, 5.54, 8.2], [-3.84, 4.43, 9.74], [-5.76, 5.54, 10.52], [-5.76, 3.32, 11.31], [-5.76, 5.54, 12.88], [-5.76, 3.32, 13.67], [-3.84, 4.43, 14.45], [-5.76, 3.32, 16.02], [-3.84, 4.43, 16.8], [-5.76, 5.54, 17.58], [-3.82, 4.45, 19.15], [-5.78, 5.51, 19.95], [-5.66, 3.35, 20.77], [-6.12, 5.47, 22.61], [-5.4, 3.25, 23.08], [-3.54, 4.63, 22.95], [-9.59, 3.33, 6.6], [-7.67, 4.43, 7.41], [-7.67, -4.43, 8.2], [-7.67, 4.43, 9.74], [-7.68, -4.43, 10.52], [-1.92, 9.97, 11.31], [-7.67, -4.43, 12.88], [0.0, 0.0, 13.67], [-7.67, 4.43, 14.45], [0.0, 0.0, 16.02], [-7.67, 4.43, 16.8], [-7.67, -4.43, 17.58], [-7.68, 4.45, 19.2], [-7.67, -4.4, 19.98], [-0.04, -0.03, 20.71], [-7.51, -4.59, 22.5], [-2.02, 9.75, 22.94], [-8.27, 3.74, 24.94], [-1.91, 3.33, 6.6], [-7.67, -2.22, 7.41], [-1.91, 5.54, 8.2], [-7.67, -2.22, 9.74], [-1.92, 5.54, 10.52], [-1.92, 3.32, 11.31], [-1.92, 5.54, 12.88], [-1.92, 3.32, 13.67], [-7.67, -2.22, 14.45], [-1.92, 3.32, 16.02], [-7.67, -2.22, 16.8], [-1.92, 5.54, 17.58], [-7.69, -2.2, 19.16], [-1.89, 5.49, 19.97], [-1.94, 3.25, 20.75], [-2.0, 7.48, 23.22], [-1.96, 3.01, 23.12], [-8.19, -1.99, 22.44], [-3.83, 6.65, 6.6], [-1.92, 7.75, 7.41], [-1.91, -1.11, 8.2], [-1.92, 7.75, 9.74], [-1.92, -1.11, 10.52], [-3.84, 6.64, 11.31], [-1.92, -1.11, 12.88], [-3.84, 6.65, 13.67], [-1.92, 7.75, 14.45], [-3.84, 6.65, 16.02], [-1.92, 7.75, 16.8], [-1.92, -1.11, 17.58], [-1.94, 7.72, 19.16], [-1.96, -1.11, 19.89], [-3.85, 6.59, 20.78], [-2.18, -1.03, 22.23], [-4.2, 6.77, 22.98], [-3.76, 7.05, 25.21], [-5.54, 1.13, 45.24], [-5.22, -4.0, 43.21], [-6.11, 1.0, 43.82], [-2.92, -0.59, 43.54], [-7.75, 0.86, 43.62], [-5.58, -0.38, 43.0], [-2.62, 7.91, 43.09], [-4.36, -2.71, 43.02], [-5.61, 2.18, 42.75], [-4.24, -1.09, 42.67], [-5.08, 3.67, 42.67], [-3.71, -0.98, 41.15], [-8.59, 0.75, 41.14], [-8.94, 0.44, 39.6], [-4.14, -1.22, 39.6], [-2.88, 7.01, 39.49], [-5.76, -1.3, 39.49], [-3.55, -2.64, 39.1], [-4.51, 2.35, 39.1], [-8.3, 1.64, 38.71], [-3.5, -0.02, 38.71], [-4.15, 6.55, 38.61], [-3.19, 1.56, 38.61], [-3.84, 6.94, 37.07], [-6.72, -1.37, 37.07], [-7.16, -1.62, 35.54], [-4.28, 6.69, 35.54], [-4.93, 1.63, 35.44], [-3.97, -3.36, 35.44], [-7.53, 1.95, 35.04], [-2.73, 0.29, 35.04], [-6.52, -0.42, 34.65], [-3.64, 7.89, 34.65], [-6.21, 1.17, 34.55], [-1.41, -0.49, 34.55], [-5.9, 1.56, 33.02], [-4.94, -3.42, 33.02], [-5.37, -3.67, 31.48], [-6.33, 1.31, 31.48], [-3.15, -0.43, 31.38], [-7.95, 1.23, 31.38], [-5.75, -0.1, 30.99], [-2.87, 8.2, 30.99], [-4.74, -2.47, 30.6], [-5.69, 2.51, 30.61], [-4.42, -0.88, 30.47], [-5.39, 4.09, 30.51], [-4.09, -0.5, 28.93], [-8.75, 1.02, 28.97], [-1.49, 7.22, 27.48], [-4.37, -0.84, 27.37], [-3.08, 6.9, 27.59], [-5.94, -1.13, 27.2], [-3.58, -2.21, 27.02], [-4.85, 2.6, 27.13], [-4.94, 5.22, 26.52], [-3.81, 0.33, 26.38], [-4.36, 6.72, 26.65], [-3.59, 1.99, 26.28], [-6.93, -1.41, 24.72], [-1.7, 4.46, 45.24], [-1.38, -0.67, 43.21], [-2.28, 4.32, 43.82], [-6.75, -3.91, 43.54], [-3.91, 4.18, 43.62], [-1.75, 2.94, 43.0], [-6.46, 4.59, 43.09], [-0.52, 0.61, 43.02], [-1.78, 5.5, 42.75], [-8.07, -4.42, 42.67], [-8.92, 0.35, 42.67], [-7.55, -4.31, 41.15], [-4.75, 4.08, 41.14], [-5.1, 3.76, 39.6], [-7.98, -4.54, 39.6], [-6.71, 3.68, 39.49], [-1.92, 2.02, 39.49], [-7.39, -5.96, 39.1], [-8.35, -0.98, 39.1], [-4.46, 4.96, 38.71], [-7.34, -3.35, 38.71], [-7.99, 3.22, 38.61], [-7.03, -1.76, 38.61], [-7.68, 3.62, 37.07], [-2.89, 1.96, 37.07], [-3.32, 1.71, 35.54], [-8.11, 3.37, 35.54], [-1.1, 4.95, 35.44], [-0.14, -0.04, 35.44], [-3.69, 5.28, 35.04], [-6.57, -3.03, 35.04], [-2.68, 2.9, 34.65], [-7.48, 4.56, 34.65], [-2.37, 4.49, 34.55], [-5.25, -3.82, 34.55], [-2.06, 4.88, 33.02], [-1.1, -0.1, 33.02], [-1.54, -0.35, 31.48], [-2.5, 4.63, 31.48], [-6.99, -3.75, 31.38], [-4.11, 4.55, 31.38], [-1.91, 3.22, 30.99], [-6.7, 4.88, 30.99], [-0.89, 0.84, 30.61], [-1.87, 5.83, 30.61], [-0.59, 2.43, 30.49], [-1.54, 7.41, 30.5], [-7.99, -3.89, 28.94], [-5.14, 4.47, 28.96], [-5.5, 4.02, 27.46], [-0.67, 2.41, 27.41], [-7.11, 3.87, 27.24], [-2.26, 2.38, 27.16], [-7.78, -5.72, 27.06], [-8.45, -0.72, 26.87], [-8.8, 1.85, 26.53], [-7.57, -3.16, 26.5], [-8.46, 3.41, 26.51], [-7.19, -1.58, 26.26], [-3.57, 2.51, 24.8]], "relaxed_positions_A": [[-5.75, -3.32, 6.6], [-3.84, -2.22, 7.41], [-5.75, -1.11, 8.2], [-3.84, -2.22, 9.74], [-5.76, -1.11, 10.52], [-5.76, -3.32, 11.31], [-5.76, -1.11, 12.88], [-5.76, -3.32, 13.67], [-3.84, -2.22, 14.45], [-5.76, -3.32, 16.02], [-3.84, -2.22, 16.8], [-5.76, -1.11, 17.58], [-3.84, -2.31, 19.13], [-5.76, -1.05, 19.91], [-5.77, -3.24, 20.76], [-5.59, -0.82, 22.2], [-6.01, -2.89, 23.04], [-4.04, -2.14, 23.96], [-7.67, 0.0, 6.6], [-5.75, 1.11, 7.41], [-7.67, 2.22, 8.2], [-5.76, 1.11, 9.74], [-7.68, 2.21, 10.52], [-7.67, -0.0, 11.31], [-7.67, 2.22, 12.88], [-7.67, 0.0, 13.67], [-5.76, 1.11, 14.45], [-7.67, 0.0, 16.02], [-5.76, 1.11, 16.8], [-7.67, 2.22, 17.58], [-5.83, 1.17, 19.13], [-7.67, 2.24, 19.95], [-7.74, 0.09, 20.75], [-7.57, 2.46, 22.37], [-7.54, 0.11, 23.07], [-5.85, 1.25, 23.99], [-3.83, 0.0, 6.6], [-1.92, 1.11, 7.41], [-3.83, 2.22, 8.2], [-1.92, 1.11, 9.74], [-3.84, 2.21, 10.52], [-3.84, -0.0, 11.31], [-3.84, 2.22, 12.88], [-3.84, 0.0, 13.67], [-1.92, 1.11, 14.45], [-3.84, 0.0, 16.02], [-1.92, 1.11, 16.8], [-3.84, 2.22, 17.58], [-1.83, 1.14, 19.11], [-3.81, 2.18, 19.88], [-3.84, -0.01, 20.32], [-3.77, 1.92, 22.18], [-3.88, 0.11, 23.57], [-1.69, 0.83, 24.03], [-5.75, 3.33, 6.6], [-3.84, 4.43, 7.41], [-5.75, 5.54, 8.2], [-3.84, 4.43, 9.74], [-5.76, 5.54, 10.52], [-5.76, 3.32, 11.31], [-5.76, 5.54, 12.88], [-5.76, 3.32, 13.67], [-3.84, 4.43, 14.45], [-5.76, 3.32, 16.02], [-3.84, 4.43, 16.8], [-5.76, 5.54, 17.58], [-3.82, 4.45, 19.14], [-5.78, 5.51, 19.95], [-5.66, 3.35, 20.76], [-6.11, 5.47, 22.6], [-5.4, 3.25, 23.07], [-3.54, 4.63, 22.92], [-9.59, 3.33, 6.6], [-7.67, 4.43, 7.41], [-7.67, -4.43, 8.2], [-7.67, 4.43, 9.74], [-7.68, -4.43, 10.52], [-1.92, 9.97, 11.31], [-7.67, -4.43, 12.88], [0.0, 0.0, 13.67], [-7.67, 4.43, 14.45], [0.0, 0.0, 16.02], [-7.67, 4.43, 16.8], [-7.67, -4.43, 17.58], [-7.68, 4.45, 19.19], [-7.66, -4.4, 19.97], [-0.04, -0.03, 20.7], [-7.51, -4.59, 22.5], [-2.02, 9.76, 22.93], [-8.27, 3.74, 24.94], [-1.91, 3.33, 6.6], [-7.67, -2.22, 7.41], [-1.91, 5.54, 8.2], [-7.67, -2.22, 9.74], [-1.92, 5.54, 10.52], [-1.92, 3.32, 11.31], [-1.92, 5.54, 12.88], [-1.92, 3.32, 13.67], [-7.67, -2.22, 14.45], [-1.92, 3.32, 16.02], [-7.67, -2.22, 16.8], [-1.92, 5.54, 17.58], [-7.69, -2.21, 19.16], [-1.89, 5.49, 19.96], [-1.94, 3.25, 20.74], [-2.0, 7.49, 23.2], [-1.96, 3.02, 23.12], [-8.19, -1.99, 22.43], [-3.83, 6.65, 6.6], [-1.92, 7.75, 7.41], [-1.91, -1.11, 8.2], [-1.92, 7.75, 9.74], [-1.92, -1.11, 10.52], [-3.84, 6.64, 11.31], [-1.92, -1.11, 12.88], [-3.84, 6.65, 13.67], [-1.92, 7.75, 14.45], [-3.84, 6.65, 16.02], [-1.92, 7.75, 16.8], [-1.92, -1.11, 17.58], [-1.94, 7.73, 19.16], [-1.96, -1.11, 19.88], [-3.85, 6.59, 20.77], [-2.18, -1.03, 22.23], [-4.19, 6.77, 22.97], [-3.74, 7.03, 25.2], [-5.54, 1.13, 45.23], [-5.22, -4.0, 43.2], [-6.11, 1.0, 43.81], [-2.92, -0.59, 43.53], [-7.75, 0.86, 43.6], [-5.58, -0.38, 42.98], [-2.62, 7.91, 43.08], [-4.36, -2.71, 43.0], [-5.61, 2.18, 42.73], [-4.23, -1.09, 42.66], [-5.08, 3.67, 42.66], [-3.71, -0.98, 41.14], [-8.59, 0.76, 41.13], [-8.94, 0.44, 39.59], [-4.14, -1.22, 39.59], [-2.88, 7.01, 39.48], [-5.75, -1.3, 39.48], [-3.55, -2.64, 39.09], [-4.51, 2.35, 39.09], [-8.3, 1.64, 38.7], [-3.5, -0.02, 38.7], [-4.15, 6.55, 38.59], [-3.19, 1.56, 38.59], [-3.84, 6.94, 37.06], [-6.72, -1.37, 37.06], [-7.15, -1.62, 35.53], [-4.28, 6.69, 35.53], [-4.93, 1.63, 35.42], [-3.97, -3.36, 35.42], [-7.52, 1.95, 35.03], [-2.73, 0.29, 35.03], [-6.52, -0.42, 34.64], [-3.64, 7.89, 34.64], [-6.21, 1.17, 34.53], [-1.41, -0.49, 34.53], [-5.9, 1.56, 33.0], [-4.94, -3.42, 33.0], [-5.37, -3.67, 31.47], [-6.33, 1.31, 31.47], [-3.15, -0.43, 31.36], [-7.95, 1.23, 31.36], [-5.74, -0.1, 30.97], [-2.87, 8.2, 30.97], [-4.74, -2.47, 30.58], [-5.7, 2.51, 30.59], [-4.42, -0.88, 30.45], [-5.39, 4.09, 30.49], [-4.08, -0.5, 28.92], [-8.75, 1.03, 28.96], [-1.49, 7.21, 27.47], [-4.37, -0.84, 27.36], [-3.08, 6.88, 27.59], [-5.93, -1.15, 27.18], [-3.56, -2.2, 27.0], [-4.85, 2.6, 27.12], [-4.96, 5.22, 26.5], [-3.82, 0.34, 26.37], [-4.36, 6.71, 26.64], [-3.59, 1.99, 26.28], [-6.92, -1.41, 24.7], [-1.7, 4.46, 45.23], [-1.38, -0.67, 43.2], [-2.27, 4.32, 43.81], [-6.75, -3.91, 43.53], [-3.91, 4.18, 43.6], [-1.75, 2.94, 42.98], [-6.46, 4.59, 43.08], [-0.52, 0.61, 43.0], [-1.78, 5.5, 42.73], [-8.07, -4.42, 42.66], [-8.92, 0.35, 42.66], [-7.55, -4.31, 41.14], [-4.75, 4.08, 41.13], [-5.1, 3.76, 39.59], [-7.98, -4.54, 39.59], [-6.71, 3.68, 39.48], [-1.92, 2.02, 39.48], [-7.39, -5.96, 39.09], [-8.35, -0.97, 39.09], [-4.46, 4.96, 38.7], [-7.34, -3.35, 38.7], [-7.99, 3.22, 38.59], [-7.03, -1.76, 38.59], [-7.68, 3.62, 37.06], [-2.88, 1.96, 37.06], [-3.32, 1.71, 35.53], [-8.11, 3.37, 35.53], [-1.09, 4.95, 35.42], [-0.13, -0.03, 35.42], [-3.69, 5.28, 35.03], [-6.57, -3.03, 35.03], [-2.68, 2.9, 34.64], [-7.48, 4.57, 34.64], [-2.37, 4.49, 34.53], [-5.25, -3.82, 34.53], [-2.06, 4.88, 33.0], [-1.1, -0.1, 33.0], [-1.54, -0.35, 31.47], [-2.49, 4.64, 31.47], [-6.99, -3.75, 31.36], [-4.11, 4.56, 31.36], [-1.91, 3.22, 30.97], [-6.7, 4.88, 30.97], [-0.89, 0.84, 30.6], [-1.87, 5.83, 30.59], [-0.59, 2.43, 30.48], [-1.54, 7.41, 30.48], [-7.99, -3.89, 28.93], [-5.14, 4.47, 28.95], [-5.51, 4.01, 27.45], [-0.68, 2.41, 27.4], [-7.11, 3.86, 27.24], [-2.26, 2.38, 27.15], [-7.79, -5.72, 27.04], [-8.44, -0.72, 26.86], [-8.82, 1.84, 26.51], [-7.57, -3.16, 26.48], [-8.47, 3.41, 26.51], [-7.19, -1.58, 26.24], [-3.58, 2.52, 24.79]], "largest_force_eV_per_A": 0.018}, "notes_on_the_results": {"warnings": ["Alone, the slab of SiO₂ has states deep in its gap, as a face that isn't fully reconstructed does. Its bare levels, the dipole and the work may therefore be far from a real surface's, and so may the line-up where the crystals hardly bond.", "The joined cell has rearranged, moving an atom of F in CaF₂ by 2.4 Å, and another search could end elsewhere.", "The crystals have begun to react or mix, and the values include that. These atoms have lost at least half of their shortest bonds to their own crystal, and are bonded to the other: 2 F of CaF₂ (from Ca to Si).", "Alone, the slab of SiO₂ has rearranged, moving an atom of Si by 2.0 Å. Its bare levels are that slab's, and the work is measured against it.", "The joined cell is the search's own, and wasn't started again from the lower bare film, so it may not be the lowest. A lower one would have a higher work, and could have another line-up and dipole.", "The comparison with measurements had each search's own bare slabs and joined cell, so it doesn't test a work that is found this way."]}, "run_times": ["structure search with the learned potential PET-MAD and D3 (246 atoms): 1,243 s on 16 vCPUs (AMD EPYC).", "r²SCAN+rVV10 potentials and edges of a bulk crystal in our DFT code, 2 runs (3 to 6 atoms): 6 to 9 s each on 16 vCPUs (AMD EPYC, Intel Xeon).", "HSE06 band edges of a bulk crystal in our DFT code, 2 runs (3 to 6 atoms): 5 to 8 s each on 16 vCPUs (AMD EPYC, Intel Xeon).", "r²SCAN+rVV10 relaxation of a slab in our DFT code, 5 runs (120 to 246 atoms): 116 to 622 s each on 16 vCPUs (AMD EPYC, Intel Xeon).", "r²SCAN+rVV10 single point of a slab in our DFT code, 2 runs (246 atoms): 263 to 267 s each on 60 vCPUs (AMD EPYC).", "r²SCAN+rVV10 single point of a slab in our DFT code, 3 runs (120 to 126 atoms): 107 to 263 s each on 16 vCPUs (AMD EPYC).", "r²SCAN+rVV10 relaxation of the film that starts from the table's slab in our DFT code (120 atoms): 129 s on 16 vCPUs (Intel Xeon).", "r²SCAN+rVV10 single point of the film that starts from the table's slab in our DFT code (120 atoms): 218 s on 16 vCPUs (Intel Xeon).", "HSE06 band edges of CaF₂, at listed points and over the zone, in our DFT code (3 atoms): 7 s on 16 vCPUs (AMD EPYC).", "HSE06 band edges of SiO₂, at listed points and over the zone, in our DFT code (6 atoms): 9 s on 16 vCPUs (AMD EPYC)."]}